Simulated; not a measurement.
{"formula": "CaIr6Ge3Si", "space_group": "P-6m2", "property": "Bader charges", "method": {"name": "r²SCAN, with Bader's analysis of the density", "program": "our DFT code", "known_error": "In our tests on over 100 crystals, our DFT code's and VASP's mean charges of an element differed by 0.01 e in the median, and by about 0.3 e at most, in perchlorates, where our DFT code's match a calculation with all the electrons."}, "notes": ["Sites are numbered by element in the order of the structure's list, and are given only where an element's atoms differ by 0.05 e or more.", "A Bader charge is not an oxidation state: in a salt it's usually smaller, and in an alloy it also counts how the atoms share the space.", "Our own script averages the atoms' charges, and gives any maximum of the density on a bond between two like atoms of a non-metal or metalloid to those atoms.", "Electrons between the atoms, as in an electride, count as an atom's unless the density has a maximum there.", "The values leave out spin–orbit coupling."], "structure": {"cell": {"a": 7.134, "c": 3.839}, "sites": [["Ca", "1a", 0, 0, 0], ["Ir", "3j", 0.5308, 0.4692, 0], ["Ir", "3k", 0.2032, 0.7968, 0.5], ["Ge", "3k", 0.8069, 0.1931, 0.5], ["Si", "1c", "1/3", "2/3", 0]], "relaxed_in": "r²SCAN", "starting_structure": "a guess, made by putting other elements into another crystal's structure, and relaxing or resizing it with learned potentials"}, "values": {"mean_charges_e": {"Ca": 1.42, "Ir": -0.7, "Ge": 0.42, "Si": 1.54}, "charges_of_unlike_sites_e": {"Ir1": -0.65, "Ir2": -0.76}, "mean_basin_volumes_Å3": {"Ca": 12.3, "Ir": 18.4, "Ge": 13.2, "Si": 7.1}}, "ground_state": {"method": "r²SCAN", "program": "our DFT code", "energy_above_hull_meV_per_atom": 0, "magnetic_order": "none"}, "run_times": {"this_property": ["Our DFT code, r²SCAN single point with Bader charges (11 atoms, 637 k-points): 65 s on 4 vCPUs (AMD EPYC)."]}}